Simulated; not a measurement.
{"formula": "Ca3GdSb3", "space_group": "Cc", "property": "orbital make-up of the electronic states", "method": {"name": "r²SCAN+rVV10, with Löwdin's projections of the states", "program": "our DFT code", "known_error": "In our tests on 61 crystals, our DFT code and VASP agreed within 0.05 eV on a centre and 1 point on a share nine times in ten, but another choice of orbitals often changes a share by 10 to 60% of itself, and typically moves a centre by 0.1 eV, or by 0.3 for an early metal's d and 0.7 for a metal's p."}, "notes": ["Our DFT code projects the states on free atoms' orbitals, made orthogonal by Löwdin's method, and our own script averages over energy, so counts and shares are approximate.", "A shell's centre is the mean energy of the middle 80% of its filled states, over all its element's atoms, and its marks are the means around their 10% and 90% points. Its count includes its share of the bonds, so a formally empty shell has one too.", "r²SCAN puts Gd's filled 4f states about 3 eV too high, and its empty ones too low.", "Energies are from the valence-band top, and states are counted down to −12 eV, or −17 for Gd 5d, Sb 5s and Sb 5p. A shell may have gaps between its marks, so its centre is a mean and needn't be a level. Weight in a distant band can pull a mark far out, and the centre too.", "The shares of the highest filled and the lowest empty state are means over any states that are degenerate with them. Those within 0.3 eV can differ, since a flatter band nearby can outweigh that state.", "The rest of the states lies in shells that aren't named, such as most elements' outer s, or in no orbital, as between the atoms. Most metals' empty p shells aren't projected on, so their neighbours' counts and shares take in part of that weight.", "The empty d shell of Ca is projected on for the shares, and not for the counts.", "The d shells of Ca and Gd are wide enough to take in part of the neighbours' states, so their weight in the filled states can be too high.", "These states are calculated without spin–orbit coupling, which would split Gd 4f and Sb 5p.", "The remaining notes are on the crystal's structure and ground state.", "Without spin–orbit coupling, a narrow gap in r²SCAN+rVV10 of a compound of Sb, Te, Hg or Tl can be too wide as well as too narrow.", "With spin–orbit coupling a gap in r²SCAN+rVV10 is usually too narrow, so it needn't be nearer the real one than the gap without.", "r²SCAN+rVV10 can choose the wrong magnetic order, or give one to a crystal that really has none."], "values": {"filled_shells": {"Gd 5d": {"electrons_per_atom": 2.0, "centre_eV": null, "lower_mark_eV": null, "upper_mark_eV": -1.0}, "Gd 4f": {"electrons_per_atom": 7.1, "centre_eV": -5.8, "lower_mark_eV": -5.8, "upper_mark_eV": -5.8}, "Sb 5s": {"electrons_per_atom": 1.7, "centre_eV": -8.85, "lower_mark_eV": -9.3, "upper_mark_eV": -7.7}, "Sb 5p": {"electrons_per_atom": 4.6, "centre_eV": -1.96, "lower_mark_eV": -3.3, "upper_mark_eV": -0.9}}, "shares_within_0.3_eV_of_the_valence_band_top_percent": {"Sb 5p": 76, "Ca 3d": 10, "Gd 5d": 7, "Gd 4f": 4, "the rest": 3}, "shares_within_0.3_eV_of_the_conduction_band_bottom_percent": {"Gd 5d": 49, "Ca 3d": 29, "Gd 4f": 8, "Sb 5p": 5, "the rest": 9}, "shares_of_the_highest_filled_state_percent": {"Sb 5p": 84, "Gd 4f": 6, "Ca 3d": 4, "Gd 5d": 3, "the rest": 2}, "shares_of_the_lowest_empty_state_percent": {"Gd 5d": 51, "Ca 3d": 31, "Gd 4f": 3, "Sb 5p": 3, "the rest": 12}}, "structure": {"cell": {"a": 9.401, "b": 13.217, "c": 8.162, "beta": 125.14}, "sites": [["Ca", "4a", 0, 0.0007, 0], ["Ca", "4a", 0.101, 0.2483, 0.2127], ["Ca", "4a", 0.3149, 0.1791, 0.8486], ["Gd", "4a", 0.0691, 0.4267, 0.854], ["Sb", "4a", 0.2431, 0.3794, 0.6043], ["Sb", "4a", 0.3162, 0.0608, 0.4823], ["Sb", "4a", 0.4287, 0.3106, 0.2246]], "relaxed_in": "r²SCAN+rVV10", "starting_structure": "a guess, made by putting other elements into another crystal's structure, and relaxing or resizing it with learned potentials"}, "ground_state": {"method": "r²SCAN+rVV10", "program": "our DFT code", "energy_above_hull_meV_per_atom": 0, "magnetic_order": "antiferromagnetic"}, "notes_on_the_results": {"notes": ["Part of Gd 5d lies far down, among the s bands, which pull its lower mark down to −7.7 eV, and can pull its centre too, which comes out at −2.51 eV, so neither is given as a value."]}, "run_times": {"this_property": ["Our DFT code, r²SCAN+rVV10 single point with density of states, 2 runs (14 atoms, 5×5×5 k-mesh, 9×9×9 k-mesh for the density of states, spin-polarised): 13 to 14 min each on 16 vCPUs (Intel Xeon).", "Of these, the runs added for the analysis of the shells (methods run: r²SCAN+rVV10) used 3.8 vCPU-hours.", "Of these, the runs added for the analysis of the band edges (methods run: r²SCAN+rVV10) used 3.3 vCPU-hours.", "A calculation may also rest on runs that weren't added for it."]}}